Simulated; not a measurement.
{"formula": "Ra2LuNbO6", "space_group": "Fm-3m", "property": "band gap", "method": {"name": "HSE06, without phonons or spin–orbit coupling, but for the values that name the coupling", "program": "dft"}, "notes": ["The change that spin–orbit coupling makes to the gap is from HSE06 made self-consistent with it.", "The remaining notes are on the crystal's structure and ground state.", "Nearly all the compounds of Ra from which the hull is built are copies of like elements' compounds, so a missing competing phase is likelier than usual."], "values": {"band_gap_eV": 4.52, "gap_type": "indirect, but nearly direct", "valence_top_at": "Γ", "conduction_bottom_at": "X", "least_direct_gap_eV": 4.54, "least_direct_gap_at": "X", "band_gap_with_spin_orbit_eV": 4.46, "gap_type_with_spin_orbit": "indirect", "least_direct_gap_with_spin_orbit_eV": 4.52}, "structure": {"cell": {"a": 8.471}, "sites": [["Ra", "8c", 0.25, 0.25, 0.25], ["Lu", "4a", 0, 0, 0], ["Nb", "4b", 0.5, 0.5, 0.5], ["O", "24e", 0.2627, 0, 0]], "relaxed_in": "r²SCAN", "starting_structure": "a guess, made by putting other elements into another crystal's structure, with its cell estimated from like compounds, by learned potentials and a fit to DFT's volumes"}, "ground_state": {"method": "r²SCAN", "program": "dft", "energy_above_hull_meV_per_atom": 0, "band_gap_eV": 3.45, "band_gap_with_spin_orbit_eV": 3.35, "magnetic_order": "none"}, "notes_on_the_results": {"on_the_method": {"known_error": "In our tests on 35 oxides of early transition metals to which it gave over 4 eV, HSE06's gap was always wider than the measured one, mostly an edge of absorption, by 1.0 eV on average."}}, "run_times": {"this_property": ["HSE06 single point with band energies, 2 runs (10 atoms): 11 s (3×3×3 k-mesh, bands at 1 k-point) and 13 s (4×4×4 k-mesh, bands at 3 k-points) on 16 vCPUs (Intel Xeon).", "HSE06+SOC single point with band energies (10 atoms, 3×3×3 k-mesh, bands at 1 k-point): 2.7 min on 32 vCPUs (Intel Xeon).", "Together these used 93 vCPU-minutes."]}}